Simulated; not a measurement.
{"subject": "How a conductor's surface scatters electrons", "conductor": "MoSi2 (C11b)", "axes_of_its_indices_A_and_degrees": [3.202, 3.202, 7.818, 90.0, 90.0, 90.0], "face": "MoSi2(110)", "its_state": "a thin quenched layer of Al2O3", "cell's_area_A2": 141.6, "method": "Reflections of Bloch states by plane-wave PAW DFT, on structures relaxed in r²SCAN.", "no_result": {"r²SCAN": "The cell is too narrow for this Fermi surface, as uniform scattering among the states that it can join would lose only 0.42 of the drift.", "PBEsol": "The cell is too narrow for this Fermi surface, as uniform scattering among the states that it can join would lose only 0.47 of the drift.", "LAK": "The cell is too narrow for this Fermi surface, as uniform scattering among the states that it can join would lose only 0.39 of the drift."}, "our_tests": "Wider cells didn't settle this. In r²SCAN, in six cells of MoSi2(110) with 1.5 to 3.1 times the usual area, uniform scattering would still lose only 0.46 to 0.76 of the drift. One adsorbed O's cross-section scattered between 23 and 51 Å² in them, each with a mesh's error of 16 to 31%, against 9 Å² in the usual cell.", "run_times": ["r²SCAN relaxation of a face in the DFT code (120 atoms): 10 s on one H200.", "r²SCAN Fermi surface of the perfect crystal (3 atoms): 7 s on 16 vCPUs (AMD EPYC).", "PBEsol Fermi surface of the perfect crystal (3 atoms): 6 s on 16 vCPUs (AMD EPYC).", "anneals by molecular dynamics, and relaxations with a learned potential, and not DFT, 2 runs (190 atoms): 102 to 103 s each on one shared H100.", "r²SCAN relaxation of a face in the DFT code, 2 runs (190 atoms): 210 to 449 s each on 32 vCPUs (AMD EPYC).", "r²SCAN reflections at a slab's faces in the DFT code, 2 runs (264 to 404 atoms): 516 to 723 s each on one H200.", "PBEsol reflections at a slab's faces in the DFT code, 2 runs (264 to 404 atoms): 513 to 712 s each on one H200.", "LAK Fermi surface of the perfect crystal (3 atoms): 10 s on 16 vCPUs (AMD EPYC).", "LAK reflections at a slab's faces in the DFT code, 2 runs (264 to 404 atoms): 537 to 698 s each on one H200."]}